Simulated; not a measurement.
{"material": "Cmcm YSi(010) on P2₁2₁2₁ Tl₂S₅(001)", "family": "metals on semiconductors and insulators", "design": {"substrate": "Tl2S5", "film": "YSi", "fit": 1}, "method": "Our DFT code. r²SCAN+rVV10 with PAW at 480 eV and a dipole correction, on two stoichiometric slabs that meet at one interface, in vacuum. A metal's slab is about 12 Å thick, and another's about 18 to 22 Å, or less in the densest crystals. The learned potential PET-MAD, with D3, thins the strained film, relaxes each slab's far face, and searches the placings of a few stored endings. It moves a magnetic metal, and some other magnets, only as a whole, and those thin as a usual metal does. For up to three pairs of endings, DFT then relaxes up to 6 Å on each side of the interface, with the rest of the film rigid, and the same atoms of each slab alone. The values are those of the pair with the highest work of separation less the cost of its two cuts, which is the potential's less what the bare slabs gain in DFT. Band edges are the unstrained bulk crystals' in HSE06, plus spin–orbit shifts from r²SCAN in VASP where an element is as heavy as Cu (in a magnet, only with Se, Br, Te or I). They are lined up by the atoms' potentials in each slab's middle, and followed to the interface along any field there. Where a metal's carriers enter r²SCAN's own bands, they are read just behind the relaxed atoms. The crystals were relaxed once beforehand in VASP's r²SCAN+rVV10, and PET-MAD ranked their faces.", "check_against_measurements": {"summary": "The barriers were compared with published measurements on 249 pairs, whatever face was measured and with a pair's two barriers related by its measured gap, and were 0.45 eV off for electrons and 0.53 for holes (root mean square), with the largest misses on wide gaps. Their differences between two substrates under one metal beat predicting none, though for electrons only narrowly without the gaps of over 5 eV, but those between two metals on one substrate didn't: they were 0.44 eV off against 0.38, though 70% of those measured at 0.2 eV or more had the right sign. The works were compared with those of 62 pairs, mostly from liquid drops on ceramics or glass and then raised by 28% (the median by which the solid metals' calculated surface energies exceed their liquids' measured surface tensions), and were 0.76 J/m² too high on average, most of all on nitrides, SiC and diamond, and their differences were worse than predicting none (1.04 against 0.54 J/m²). The dipole is unchecked. Where two metals' barriers were calculated to differ by 0.65 eV or more, the measured difference was typically a third of that, so a ranking of metals is the calculation's, and may not hold in real contacts. The 25 electron barriers that were calculated at 0.6 eV or less, with 1.5 eV or more for holes, were 0.5 eV too low on average. About a fifth of the library was added after this comparison: most of its magnets, ordered alloys and semimetals, every crystal of over 24 atoms, and those with Pr, Nd or a noble gas. Eleven electron barriers with those metals, seven of them Cr's, were then 0.77 eV off, or 0.43 without Cr on BN, which was 2.2 eV too low. Three more were stopped unfinished.", "properties": {"electron barrier": {"bar": "missed, with an error in a change of substrate of 0.63 eV, against a bar of 0.40 and 1.31 for predicting no change", "least_change_taken_as_resolved": "0.65 eV"}, "hole barrier": {"bar": "missed, with an error in a change of substrate of 0.80 eV, against a bar of 0.40 and 1.71 for predicting no change", "least_change_taken_as_resolved": "0.8 eV"}}, "failed": {"a barrier's change between two metals on one substrate": "an error of 0.44 eV, against a bar of 0.40 and 0.38 for predicting no change", "work of separation": "an error in a change of 1.04 J/m², against a bar of 0.45 and 0.54 for predicting no change"}}, "known_limit": "Against measurements of liquid metals on crystals with a gap, this method's works of separation did worse than predicting no change. They are those of ideal, clean faces, and can be many times the measured ones, above all on diamond, SiC and nitrides.", "no_result": "The band edges of bulk Tl₂S₅ couldn't be calculated, so no DFT was run on the interface. The electrons did not reach self-consistency.", "run_times": ["r²SCAN+rVV10 potentials and edges of a bulk crystal in our DFT code (28 atoms): 10 s on 16 vCPUs (AMD EPYC).", "HSE06 band edges of a bulk crystal in our DFT code (28 atoms): 12 s on 60 vCPUs (AMD EPYC).", "a step, with no result: 1,318 s on 16 vCPUs (AMD EPYC).", "structure search with the learned potential PET-MAD and D3 (222 atoms): 663 s on 16 vCPUs (AMD EPYC)."]}